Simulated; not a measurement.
{"series": "The cleavage of diamond-cubic C on (1 1 1), with H between sites", "what_changes": "the coverage", "about": "These values are gathered from the members' own records, and the series may have further members that aren't given here. A pair of members is compared in the methods that have both. The methods disagree on it if two put it in opposite orders, each by more than any stated margin, and it's otherwise too close to tell if one is within that margin. Signs are counted likewise. A percentage is null where the mean size is within the margin. Agreement between methods doesn't show that they're right.", "quantities": [{"quantity": "the change in the relaxed work of separation, in eV for each guest", "methods_and_checks": ["The work of separation is the energy to part the crystal at a cut, per unit area, and so is the sum of the two new faces' energies. The rigid one moves the two sides apart with no atom relaxed, and the traction is its slope with the opening. The relaxed work's change for each guest is the guest's energy on the new face less that in the crystal, which is the segregation energy in Rice and Wang's theory of embrittlement. A negative one weakens the crystal. The number of guests is fixed, as in a fast fracture, and every cell is neutral. r²SCAN relaxed a member in VASP 6.6.1 (a patched build), and any other functional is a single point on its structures, strained to its own lattice but for HSE06 and r²SCAN+rVV10. Values of this sort haven't been checked against measurements."], "members": [{"member": "2.28 per nm²", "note": "From either of two starts, a single point for PBEsol's value kept under half the moments of the state that it repeats, so it may be another magnetic state's. The clean slab's relaxation reaches its held middle, whose bonds changed by up to 6.5% and whose forces reach 1.4 eV/Å. So a thicker slab may give a lower work. ", "r2SCAN": -5.24, "PBEsol": -5.04, "r2SCAN+rVV10": -5.26, "HSE06": -5.57}, {"member": "9.12 per nm²", "note": "From either of two starts, a single point for PBEsol's value kept under half the moments of the state that it repeats, so it may be another magnetic state's. The clean slab's relaxation reaches its held middle, whose bonds changed by up to 6.5% and whose forces reach 1.4 eV/Å. So a thicker slab may give a lower work. The parted crystal is nearly as low as the guests' form in the crystal, or lower. So that form is probably only metastable, and a crack with the guests on its faces, which wasn't searched, may lie lower. ", "r2SCAN": -5.05, "PBEsol": -4.73, "r2SCAN+rVV10": -5.1, "HSE06": -5.36}, {"member": "18.24 per nm²", "note": "Up to an opening of 0.9 Å the work of r²SCAN's tractions is 0.07 J/m², but its energy rose by 0.05. The two should agree, unless the state changes between the points. The guests by themselves part the crystal by 2.2 Å, so the work is only what is left of it. A work under about 0.02 J/m², or a traction under about 0.5 GPa, is within its error of zero.", "r2SCAN": -3.33, "PBEsol": -3.79, "r2SCAN+rVV10": -3.46, "HSE06": -3.61}, {"member": "36.48 per nm²", "note": "The guests by themselves part the crystal by 3.1 Å, so the work is only what is left of it. A work under about 0.02 J/m², or a traction under about 0.5 GPa, is within its error of zero.", "r2SCAN": -1.69, "PBEsol": -1.92, "r2SCAN+rVV10": -1.77, "HSE06": -1.82}], "agreement": {"margin": 0.03, "all methods": {"on_each_member's_sign": {"agree": 4, "disagree": 0}, "on_each_pair's_order": {"agree": 6, "disagree": 0}}, "PBEsol against r2SCAN": {"on_each_member's_sign": {"agree": 4, "disagree": 0}, "on_each_pair's_order": {"agree": 6, "disagree": 0}, "mean_difference": -0.0425, "mean_absolute_difference_as_percent_of_the_mean_size": 7.9, "mean_absolute_difference_in_changes_between_members_as_percent_of_their_mean_size": 22.4}, "r2SCAN+rVV10 against r2SCAN": {"on_each_member's_sign": {"agree": 4, "disagree": 0}, "on_each_pair's_order": {"agree": 6, "disagree": 0}, "mean_difference": -0.07, "mean_absolute_difference_as_percent_of_the_mean_size": 1.8, "mean_absolute_difference_in_changes_between_members_as_percent_of_their_mean_size": 2.9}, "HSE06 against r2SCAN": {"on_each_member's_sign": {"agree": 4, "disagree": 0}, "on_each_pair's_order": {"agree": 6, "disagree": 0}, "mean_difference": -0.263, "mean_absolute_difference_as_percent_of_the_mean_size": 6.9, "mean_absolute_difference_in_changes_between_members_as_percent_of_their_mean_size": 5.1}}}, {"quantity": "the change in the peak of the rigid traction, in per cent", "methods_and_checks": ["The work of separation is the energy to part the crystal at a cut, per unit area, and so is the sum of the two new faces' energies. The rigid one moves the two sides apart with no atom relaxed, and the traction is its slope with the opening. The relaxed work's change for each guest is the guest's energy on the new face less that in the crystal, which is the segregation energy in Rice and Wang's theory of embrittlement. A negative one weakens the crystal. The number of guests is fixed, as in a fast fracture, and every cell is neutral. r²SCAN relaxed a member in VASP 6.6.1 (a patched build), and any other functional is a single point on its structures, strained to its own lattice but for HSE06 and r²SCAN+rVV10. Values of this sort haven't been checked against measurements."], "members": [{"member": "2.28 per nm²", "note": "From either of two starts, a single point for PBEsol's value kept under half the moments of the state that it repeats, so it may be another magnetic state's. The clean slab's relaxation reaches its held middle, whose bonds changed by up to 6.5% and whose forces reach 1.4 eV/Å. So a thicker slab may give a lower work. ", "r2SCAN": -15.5, "PBEsol": -14.9, "r2SCAN+rVV10": -15.1}, {"member": "9.12 per nm²", "note": "From either of two starts, a single point for PBEsol's value kept under half the moments of the state that it repeats, so it may be another magnetic state's. The clean slab's relaxation reaches its held middle, whose bonds changed by up to 6.5% and whose forces reach 1.4 eV/Å. So a thicker slab may give a lower work. The parted crystal is nearly as low as the guests' form in the crystal, or lower. So that form is probably only metastable, and a crack with the guests on its faces, which wasn't searched, may lie lower. ", "r2SCAN": -61.3, "PBEsol": -57.4, "r2SCAN+rVV10": -60.3}, {"member": "18.24 per nm²", "note": "Up to an opening of 0.9 Å the work of r²SCAN's tractions is 0.07 J/m², but its energy rose by 0.05. The two should agree, unless the state changes between the points. The guests by themselves part the crystal by 2.2 Å, so the work is only what is left of it. A work under about 0.02 J/m², or a traction under about 0.5 GPa, is within its error of zero.", "r2SCAN": -99.1, "PBEsol": -99.2, "r2SCAN+rVV10": -98.0}, {"member": "36.48 per nm²", "note": "The guests by themselves part the crystal by 3.1 Å, so the work is only what is left of it. A work under about 0.02 J/m², or a traction under about 0.5 GPa, is within its error of zero.", "r2SCAN": -99.5, "PBEsol": -99.7, "r2SCAN+rVV10": -98.8}], "agreement": {"margin": 1.0, "all methods": {"on_each_member's_sign": {"agree": 4, "disagree": 0}, "on_each_pair's_order": {"agree": 5, "disagree": 0, "too_close_to_tell": 1}}, "PBEsol against r2SCAN": {"on_each_member's_sign": {"agree": 4, "disagree": 0}, "on_each_pair's_order": {"agree": 5, "disagree": 0, "too_close_to_tell": 1}, "mean_difference": 1.05, "mean_absolute_difference_as_percent_of_the_mean_size": 1.7, "mean_absolute_difference_in_changes_between_members_as_percent_of_their_mean_size": 4.5}, "r2SCAN+rVV10 against r2SCAN": {"on_each_member's_sign": {"agree": 4, "disagree": 0}, "on_each_pair's_order": {"agree": 5, "disagree": 0, "too_close_to_tell": 1}, "mean_difference": 0.8, "mean_absolute_difference_as_percent_of_the_mean_size": 1.2, "mean_absolute_difference_in_changes_between_members_as_percent_of_their_mean_size": 0.8}}}]}